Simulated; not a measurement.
{"subject": "Diffusion of O along the Σ5 (210)[001] symmetric tilt boundary of Cu (fcc)", "series": ["Solutes and the host's own atoms diffusing along the Σ5 (210)[001] symmetric tilt boundary of Cu (fcc), in which the moving element changes", "Diffusion of O along grain boundaries of Cu (fcc), in which the boundary changes", "Diffusion of O along the Σ5 (210)[001] symmetric tilt boundary of metals, in which the host changes"], "method": "Plane-wave PAW r²SCAN, at a cutoff of 540 eV, with no spin–orbit coupling, zero-point energy, tunnelling or entropy. The periodic cell has 180 sites and one defect, 8.8 Å from its images. Its size is fixed, as are the atoms at its second boundary, 12.3 Å away. The perfect crystal's cell has 108 sites, and meshes that are about as dense. A learned potential proposed the defect's forms and the hops between them, some of several atoms at once, within about 4.5 Å of the boundary. An optimiser of ours then relaxed on r²SCAN's forces the forms that might be lowest, and the forms and saddles of the lowest routes, aiming at 0.03 eV/Å, on 4 k-points and with a Gaussian smearing of 0.25 eV. Those runs had no spin. Hops in which atoms pass from site to site in a ring round the cell were left out. Each relaxed hop was traced from end to end, in steps that move no atom by more than about 1 Å, so a short one may have no points but its ends and its top. No frequencies were calculated. Each energy is a single point on 27 k-points, with a search for lower electronic states, extrapolated from a smearing of 0.15 eV. There the program solves a few k-points and interpolates to the rest, and the search's trials take a coarser mesh. The other methods are such single points on r²SCAN's deciding structures, on 27 k-points, scaled to their own volume of Cu: PBEsol (510 eV, lengths × 0.9964) and RPBE (510 eV, lengths × 1.0269). Lengths, charges and moments are r²SCAN's. A route is a chain of hops that carries O on without end, at least partly along the named direction, and its migration barrier is its highest point over that defect's lowest form. Each activation energy counts from the lowest state in its own cell, so where the boundary binds the mover it can have a higher one than the crystal and still carry more. An activation energy adds the cost of forming that defect from the lowest state of O in the same cell, with the host's atoms taken from or given to the perfect crystal. O was made to travel only as an interstitial.", "known_errors": "In random cases without a gap, a second search, twice as hard and on another potential, changed the easiest direction's value by 0.03 eV on average (2% of the mean value), and by over 0.1 eV in 4 of 32, and the other direction's by 0.02 eV on average (1% of the mean value), and by over 0.1 eV in 3 of 32. In tests, mostly of metals' grain boundaries, a new search in a cell of about twice the area changed the easiest direction's value by 0.15 eV on average (8% of the mean value), and by over 0.1 eV in 7 of 12, and the other direction's by 0.13 eV on average (6% of the mean value), and by over 0.1 eV in 3 of 11. One ordered boundary or interface at 0 K isn't a real one, which is more disordered and has many routes.", "lab_check": "This sort missed its lab check, of activation energies in metals. Differences between guests in one metal were off by 0.41 eV, or 148% of their measured size. Differences between metals' self-diffusion were off by 0.50 eV, or 54% of their measured size. Most guests' measurements are of the triple product, which includes segregation, and were compared with the route's top over the guest in the perfect crystal. The median of three of our higher-energy boundaries stood for a polycrystal. Each was taken in its easiest direction, though a real polycrystal needs the harder ones too.", "clean_boundary": {"method": "r²SCAN", "crystal": "fcc", "sigma": 5, "disorientation_deg": 36.87, "energy_J_m2": 0.999, "excess_volume_A": 0.35, "work_of_separation_J_m2": 2.86, "roomiest_hole_radius_A": 2.02, "roomiest_hole_radius_in_the_bulk_A": 1.79, "repeat_in_coincidence_cells": 1, "found_by": "A search of 1,082 trials on interatomic potentials, ranked by the learned PET-MAD, varied the grains' slide, the boundary's number of atoms and its repeat, at the crystal's composition. r²SCAN relaxed the lowest candidates, and this is the lowest of those that ended soundly, or the simplest that ties with it."}, "in_the_perfect_crystal": [{"defect": "O on a site", "searched": {"PET-MAD": {"starts": 5, "forms": 1}, "r²SCAN": {"forms": 1}}, "forms": [{"form": "A", "O": {"neighbours_A": {"Cu": [2.0, 2.0, 2.0, 2.0]}, "next_atom_beyond_those_A": 2.66, "Voronoi_volume_A3": 10.8, "from_the_nearest_Cu_site_A": 0.98, "Bader_charge_e": -1.06}, "over_the_lowest_form_eV": {"r²SCAN": 0.0}}], "lowest_form_over_the_lowest_state_of_O_here_eV": {"r²SCAN": 0.28, "PBEsol": 0.25, "RPBE": 0.21}}, {"defect": "O as an interstitial", "searched": {"PET-MAD": {"starts": 23, "forms": 2, "paths": 8}, "r²SCAN": {"forms": 2, "paths": 1}}, "forms": [{"form": "A", "O": {"neighbours_A": {"Cu": [1.96, 1.96, 1.96, 1.97, 1.97, 1.97]}, "next_atom_beyond_those_A": 3.13, "Voronoi_volume_A3": 7.6, "Bader_charge_e": -1.17}, "over_the_lowest_form_eV": {"r²SCAN": 0.0}}, {"form": "B", "O": {"neighbours_A": {"Cu": [1.85, 1.85, 1.85, 1.85]}, "next_atom_beyond_those_A": 2.99, "Voronoi_volume_A3": 9.1, "Bader_charge_e": -1.09}, "over_the_lowest_form_eV": {"r²SCAN": 0.46}}], "lowest_form_over_the_lowest_state_of_O_here_eV": {"r²SCAN": 0.0, "PBEsol": 0.0, "RPBE": 0.0}, "main_hops": [{"hop": 1, "between_forms": ["A", "B"], "atoms_that_move_A": [["O", 1.54]], "O_at_the_top": {"neighbours_A": {"Cu": [1.84, 1.84, 1.85, 2.1]}, "next_atom_beyond_those_A": 2.49, "Voronoi_volume_A3": 8.6, "Bader_charge_e": -1.1}, "top_over_its_two_ends_eV": {"r²SCAN": [0.59, 0.14]}, "top_over_the_lowest_form_eV": {"r²SCAN": 0.59}}], "lowest_route_in_any_direction": {"hops_in_a_repeat": 2, "repeat_A": 2.53, "highest_hop": 1, "migration_barrier_eV": {"r²SCAN": 0.59, "PBEsol": 0.57, "RPBE": 0.47}}}], "at_the_boundary": [{"defect": "O on a site", "searched": {"PET-MAD": {"starts": 22, "forms": 10}, "r²SCAN": {"forms": 5}}, "forms": [{"form": "A", "O": {"height_A": 0.96, "neighbours_A": {"Cu": [1.96, 2.0, 2.0, 2.0, 2.35]}, "next_atom_beyond_those_A": 2.79, "Voronoi_volume_A3": 10.5, "from_the_nearest_Cu_site_A": 0.97, "Bader_charge_e": -1.1}, "over_the_lowest_form_eV": {"r²SCAN": 0.0}}, {"form": "B", "O": {"height_A": 0.98, "neighbours_A": {"Cu": [1.96, 2.0, 2.0, 2.09, 2.23]}, "next_atom_beyond_those_A": 2.76, "Voronoi_volume_A3": 10.3, "from_the_nearest_Cu_site_A": 0.89, "Bader_charge_e": -1.1}, "over_the_lowest_form_eV": {"r²SCAN": 0.11}}], "lowest_form_over_the_lowest_state_of_O_here_eV": {"r²SCAN": 0.15, "PBEsol": 0.15, "RPBE": 0.1}}, {"defect": "O as an interstitial", "searched": {"PET-MAD": {"starts": 80, "forms": 15, "paths": 84}, "r²SCAN": {"forms": 4, "paths": 5, "further_tops_looked_at": 9}}, "forms": [{"form": "A", "O": {"height_A": 0.0, "neighbours_A": {"Cu": [1.94, 1.98, 1.98, 2.01, 2.01]}, "next_atom_beyond_those_A": 2.98, "Voronoi_volume_A3": 9.6, "Bader_charge_e": -1.11}, "over_the_lowest_form_eV": {"r²SCAN": 0.0}}, {"form": "B", "O": {"height_A": 0.0, "neighbours_A": {"Cu": [1.94, 1.98, 1.98, 2.01, 2.01]}, "next_atom_beyond_those_A": 2.95, "Voronoi_volume_A3": 9.6, "Bader_charge_e": -1.11}, "over_the_lowest_form_eV": {"r²SCAN": 0.0}}, {"form": "C", "O": {"height_A": 0.0, "neighbours_A": {"Cu": [2.01, 2.01, 2.02, 2.02, 2.03, 2.04]}, "next_atom_beyond_those_A": 3.24, "Voronoi_volume_A3": 8.8, "Bader_charge_e": -1.16}, "over_the_lowest_form_eV": {"r²SCAN": 0.15}}, {"form": "D", "O": {"height_A": 0.69, "neighbours_A": {"Cu": [1.89, 1.9, 1.95, 2.08, 2.1]}, "next_atom_beyond_those_A": 2.81, "Voronoi_volume_A3": 9.5, "Bader_charge_e": -1.11}, "over_the_lowest_form_eV": {"r²SCAN": 0.57}}], "lowest_form_over_the_lowest_state_of_O_here_eV": {"r²SCAN": 0.0, "PBEsol": 0.0, "RPBE": 0.0}, "main_hops": [{"hop": 1, "between_forms": ["A", "B"], "atoms_that_move_A": [["O", 1.71]], "O_at_the_top": {"height_A": 0.0, "neighbours_A": {"Cu": [2.01, 2.01, 2.05, 2.05, 2.31, 2.47, 2.56, 2.56]}, "next_atom_beyond_those_A": 2.92, "Voronoi_volume_A3": 9.3, "Bader_charge_e": -1.1}, "top_over_its_two_ends_eV": {"r²SCAN": [0.22, 0.22]}, "top_over_the_lowest_form_eV": {"r²SCAN": 0.22}}, {"hop": 2, "between_forms": ["A", "B"], "atoms_that_move_A": [["O", 1.86]], "O_at_the_top": {"height_A": 0.39, "neighbours_A": {"Cu": [1.88, 1.92, 1.98, 2.14, 2.17]}, "next_atom_beyond_those_A": 2.81, "Voronoi_volume_A3": 9.8, "Bader_charge_e": -1.11}, "top_over_its_two_ends_eV": {"r²SCAN": [0.34, 0.34]}, "top_over_the_lowest_form_eV": {"r²SCAN": 0.34}}, {"hop": 3, "between_forms": ["C", "B"], "atoms_that_move_A": [["O", 1.56]], "O_at_the_top": {"height_A": 0.0, "neighbours_A": {"Cu": [1.93, 1.93, 1.97, 2.15]}, "next_atom_beyond_those_A": 2.59, "Voronoi_volume_A3": 9.7, "Bader_charge_e": -1.09}, "top_over_its_two_ends_eV": {"r²SCAN": [0.29, 0.44]}, "top_over_the_lowest_form_eV": {"r²SCAN": 0.44}}, {"hop": 4, "between_forms": ["C", "D"], "atoms_that_move_A": [["O", 1.11]], "O_at_the_top": {"height_A": 0.61, "neighbours_A": {"Cu": [1.89, 1.9, 1.94, 2.04, 2.21]}, "next_atom_beyond_those_A": 2.71, "Voronoi_volume_A3": 9.5, "Bader_charge_e": -1.11}, "top_over_its_two_ends_eV": {"r²SCAN": [0.42, 0.0]}, "top_over_the_lowest_form_eV": {"r²SCAN": 0.57}}, {"hop": 5, "between_forms": ["B", "D"], "atoms_that_move_A": [["O", 2.33]], "O_at_the_top": {"height_A": 0.8, "neighbours_A": {"Cu": [1.98, 2.0, 2.04, 2.08, 2.22, 2.27]}, "next_atom_beyond_those_A": 2.86, "Voronoi_volume_A3": 9.6, "Bader_charge_e": -1.11}, "top_over_its_two_ends_eV": {"r²SCAN": [0.67, 0.11]}, "top_over_the_lowest_form_eV": {"r²SCAN": 0.67}}], "lowest_route_along_[001]": {"hops_in_a_repeat": 2, "repeat_A": {"[001]": 3.58, "[1-20]": 0.0}, "highest_hop": 2, "migration_barrier_eV": {"r²SCAN": 0.34, "PBEsol": 0.36, "RPBE": 0.29}}, "lowest_route_along_[1-20]": {"hops_in_a_repeat": 3, "repeat_A": {"[001]": 1.79, "[1-20]": 4.0}, "highest_hop": 5, "migration_barrier_eV": {"r²SCAN": 0.67, "PBEsol": 0.68, "RPBE": 0.61}}}], "result": {"in the perfect crystal": {"carried_in_r²SCAN_by": "O as an interstitial", "activation_energy_eV": {"r²SCAN": 0.59, "PBEsol": 0.57, "RPBE": 0.47}}, "along [001]": {"carried_in_r²SCAN_by": "O as an interstitial", "activation_energy_eV": {"r²SCAN": 0.34, "PBEsol": 0.36, "RPBE": 0.29}}, "along [1-20]": {"carried_in_r²SCAN_by": "O as an interstitial", "activation_energy_eV": {"r²SCAN": 0.67, "PBEsol": 0.68, "RPBE": 0.61}}, "segregation_energy_eV_negative_if_bound": {"r²SCAN": -1.14, "PBEsol": -1.17, "RPBE": -0.99}, "easiest_top_over_the_lowest_state_in_the_perfect_crystal_eV": {"r²SCAN": -0.8, "PBEsol": -0.81, "RPBE": -0.69}, "easiest_direction_less_the_perfect_crystal_eV": {"r²SCAN": -0.25, "PBEsol": -0.21, "RPBE": -0.17}, "agreement": "The methods agree on the sign. In r²SCAN, PBEsol and RPBE the activation energy is lower along the boundary. They span 0.08 eV, or 32% of the largest.", "with_the_segregation_energy_counted": {"about": "That difference plus the segregation energy is the change in the activation energy of the flux of O, while it's dilute and in equilibrium with the perfect crystal. A strongly bound one soon fills its sites, and then gains less.", "easiest_direction_less_the_perfect_crystal_eV": {"r²SCAN": -1.39, "PBEsol": -1.39, "RPBE": -1.16}, "agreement": "The methods agree on the sign. In r²SCAN, PBEsol and RPBE that flux has a lower activation energy along the boundary. They span 0.23 eV, or 17% of the largest."}, "log10_rates": {"about": "The common logarithm of (kT/h) exp(−E/kT), per second, with that activation energy as E. The prefactor is assumed, and entropies and correlation are left out, so it may be off by a few powers of ten.", "at_100_C": {"easiest direction": {"r²SCAN": 8.3, "PBEsol": 8.0, "RPBE": 9.0, "spread": 1.0}, "perfect crystal": {"r²SCAN": 4.9, "PBEsol": 5.2, "RPBE": 6.5, "spread": 1.6}}, "at_400_C": {"easiest direction": {"r²SCAN": 10.6, "PBEsol": 10.5, "RPBE": 11.0, "spread": 0.5}, "perfect crystal": {"r²SCAN": 8.7, "PBEsol": 8.9, "RPBE": 9.6, "spread": 0.9}}}}, "structures": {"of": "O as an interstitial, at the boundary, relaxed in r²SCAN", "cell_A": [[10.727, 0.0, 0.0], [3.5757, 7.9954, 0.0], [0.0, 0.0, 24.6857]], "boundary_at_z_A": 12.34, "symbols": "Cu Cu Cu Cu Cu Cu Cu Cu Cu Cu Cu Cu Cu Cu Cu Cu Cu Cu Cu Cu Cu Cu Cu Cu Cu Cu Cu Cu Cu Cu Cu Cu Cu Cu Cu Cu Cu Cu Cu Cu Cu Cu Cu Cu Cu Cu Cu Cu Cu Cu Cu Cu Cu Cu Cu Cu Cu Cu Cu Cu Cu Cu Cu Cu Cu Cu Cu Cu Cu Cu Cu Cu Cu Cu Cu Cu Cu Cu Cu Cu Cu Cu Cu Cu Cu Cu Cu Cu Cu Cu Cu Cu Cu Cu Cu Cu Cu Cu Cu Cu Cu Cu Cu Cu Cu Cu Cu Cu Cu Cu Cu Cu Cu Cu Cu Cu Cu Cu Cu Cu Cu Cu Cu Cu Cu Cu Cu Cu Cu Cu Cu Cu Cu Cu Cu Cu Cu Cu Cu Cu Cu Cu Cu Cu Cu Cu Cu Cu Cu Cu Cu Cu Cu Cu Cu Cu Cu Cu Cu Cu Cu Cu Cu Cu Cu Cu Cu Cu Cu Cu Cu Cu Cu Cu Cu Cu Cu Cu Cu Cu O", "lowest_form_A": [[-0.89, 3.9, 0.0], [0.89, 2.36, 1.13], [2.68, 0.77, 1.67], [2.68, 0.77, 23.01], [0.89, 2.36, 23.55], [2.68, 3.9, 0.0], [4.47, 2.36, 1.13], [6.26, 0.77, 1.67], [6.26, 0.77, 23.01], [4.47, 2.36, 23.55], [0.89, 7.9, 0.0], [2.68, 6.36, 1.13], [4.47, 4.77, 1.67], [4.47, 4.77, 23.01], [2.68, 6.36, 23.55], [6.26, 3.9, 0.0], [8.04, 2.36, 1.13], [9.83, 0.77, 1.67], [9.83, 0.77, 23.01], [8.04, 2.36, 23.55], [4.47, 7.9, 0.0], [6.26, 6.36, 1.13], [8.04, 4.77, 1.67], [8.04, 4.77, 23.01], [6.26, 6.36, 23.55], [8.04, 7.9, 0.0], [9.83, 6.36, 1.13], [11.62, 4.77, 1.67], [11.62, 4.77, 23.01], [9.83, 6.36, 23.55], [-0.89, 3.2, 2.56], [0.89, 1.57, 3.4], [0.89, 3.98, 4.15], [-0.9, 2.39, 4.96], [0.89, 0.78, 5.77], [0.89, 3.18, 6.55], [2.68, 1.58, 7.36], [0.89, -0.01, 8.15], [0.9, 2.39, 8.93], [2.7, 0.75, 9.76], [-0.86, 3.21, 10.6], [0.92, 1.6, 11.2], [2.66, 0.08, 12.34], [0.92, 1.6, 13.48], [-0.86, 3.21, 14.09], [2.69, 0.75, 14.92], [0.9, 2.39, 15.76], [0.89, -0.02, 16.53], [2.68, 1.57, 17.33], [0.89, 3.18, 18.14], [0.89, 0.78, 18.92], [-0.9, 2.39, 19.73], [0.89, 3.98, 20.54], [0.89, 1.57, 21.29], [-0.9, 3.2, 22.13], [2.68, 3.2, 2.56], [4.47, 1.57, 3.4], [4.47, 3.98, 4.15], [2.68, 2.38, 4.96], [4.47, 0.78, 5.77], [4.47, 3.18, 6.54], [6.25, 1.58, 7.36], [4.47, -0.03, 8.17], [4.47, 2.39, 8.92], [6.25, 0.74, 9.76], [2.7, 3.18, 10.65], [4.49, 1.6, 11.21], [6.25, 0.01, 12.34], [4.49, 1.6, 13.48], [2.7, 3.18, 14.03], [6.24, 0.74, 14.92], [4.46, 2.39, 15.76], [4.47, -0.03, 16.51], [6.25, 1.58, 17.33], [4.47, 3.18, 18.14], [4.47, 0.78, 18.91], [2.68, 2.38, 19.73], [4.47, 3.98, 20.54], [4.47, 1.56, 21.29], [2.68, 3.2, 22.13], [0.89, 7.2, 2.56], [2.68, 5.56, 3.4], [2.68, 7.98, 4.15], [0.89, 6.38, 4.96], [2.68, 4.78, 5.77], [2.68, 7.18, 6.54], [4.47, 5.58, 7.35], [2.68, 3.97, 8.16], [2.68, 6.39, 8.91], [4.46, 4.76, 9.74], [0.92, 7.17, 10.62], [2.71, 5.59, 11.2], [4.48, 4.03, 12.34], [2.71, 5.59, 13.48], [0.92, 7.16, 14.06], [4.46, 4.76, 14.94], [2.68, 6.39, 15.77], [2.68, 3.97, 16.52], [4.46, 5.58, 17.34], [2.68, 7.18, 18.14], [2.68, 4.78, 18.92], [0.89, 6.38, 19.73], [2.68, 7.98, 20.54], [2.68, 5.56, 21.29], [0.89, 7.2, 22.13], [6.26, 3.21, 2.56], [8.04, 1.57, 3.4], [8.04, 3.98, 4.15], [6.26, 2.39, 4.96], [8.04, 0.78, 5.77], [8.04, 3.18, 6.55], [9.83, 1.58, 7.36], [8.04, -0.02, 8.17], [8.03, 2.4, 8.93], [9.84, 0.76, 9.75], [6.23, 3.22, 10.62], [7.99, 1.52, 11.17], [9.88, -0.06, 12.34], [7.99, 1.52, 13.51], [6.23, 3.22, 14.07], [9.84, 0.76, 14.94], [8.03, 2.4, 15.76], [8.04, -0.02, 16.51], [9.83, 1.58, 17.33], [8.04, 3.18, 18.14], [8.04, 0.78, 18.91], [6.26, 2.38, 19.73], [8.05, 3.98, 20.54], [8.04, 1.57, 21.29], [6.26, 3.2, 22.13], [4.47, 7.2, 2.56], [6.26, 5.56, 3.4], [6.26, 7.98, 4.14], [4.47, 6.38, 4.95], [6.26, 4.78, 5.77], [6.26, 7.18, 6.54], [8.04, 5.58, 7.35], [6.25, 3.98, 8.16], [6.24, 6.4, 8.91], [8.03, 4.79, 9.76], [4.45, 7.22, 10.61], [6.18, 5.65, 11.2], [7.91, 4.4, 12.34], [6.18, 5.65, 13.49], [4.44, 7.22, 14.08], [8.02, 4.79, 14.93], [6.24, 6.4, 15.77], [6.25, 3.98, 16.52], [8.04, 5.58, 17.33], [6.26, 7.18, 18.15], [6.26, 4.78, 18.92], [4.47, 6.38, 19.73], [6.26, 7.98, 20.54], [6.26, 5.56, 21.29], [4.47, 7.2, 22.13], [8.05, 7.2, 2.56], [9.83, 5.56, 3.4], [9.83, 7.98, 4.15], [8.05, 6.38, 4.96], [9.83, 4.78, 5.78], [9.83, 7.18, 6.55], [11.62, 5.58, 7.36], [9.83, 3.98, 8.18], [9.83, 6.39, 8.92], [11.64, 4.75, 9.77], [8.03, 7.18, 10.68], [9.86, 5.64, 11.2], [11.7, 4.09, 12.34], [9.86, 5.64, 13.49], [8.02, 7.18, 14.01], [11.63, 4.75, 14.92], [9.83, 6.39, 15.77], [9.83, 3.98, 16.51], [11.62, 5.58, 17.33], [9.83, 7.18, 18.14], [9.83, 4.78, 18.91], [8.05, 6.38, 19.73], [9.83, 7.98, 20.54], [9.83, 5.56, 21.29], [8.05, 7.2, 22.13], [-1.75, 2.77, 12.34]], "top_of_the_easiest_route_A": [[-0.89, 3.9, 0.0], [0.89, 2.36, 1.13], [2.68, 0.77, 1.67], [2.68, 0.77, 23.01], [0.89, 2.36, 23.55], [2.68, 3.9, 0.0], [4.47, 2.36, 1.13], [6.26, 0.77, 1.67], [6.26, 0.77, 23.01], [4.47, 2.36, 23.55], [0.89, 7.9, 0.0], [2.68, 6.36, 1.13], [4.47, 4.77, 1.67], [4.47, 4.77, 23.01], [2.68, 6.36, 23.55], [6.26, 3.9, 0.0], [8.04, 2.36, 1.13], [9.83, 0.77, 1.67], [9.83, 0.77, 23.01], [8.04, 2.36, 23.55], [4.47, 7.9, 0.0], [6.26, 6.36, 1.13], [8.04, 4.77, 1.67], [8.04, 4.77, 23.01], [6.26, 6.36, 23.55], [8.04, 7.9, 0.0], [9.83, 6.36, 1.13], [11.62, 4.77, 1.67], [11.62, 4.77, 23.01], [9.83, 6.36, 23.55], [-0.89, 3.2, 2.56], [0.9, 1.55, 3.39], [0.9, 3.96, 4.15], [-0.89, 2.36, 4.95], [0.9, 0.75, 5.76], [0.9, 3.14, 6.54], [2.69, 1.53, 7.36], [0.91, -0.07, 8.13], [0.89, 2.34, 8.91], [2.68, 0.71, 9.78], [-0.97, 3.17, 10.68], [0.85, 1.59, 11.19], [2.61, 0.1, 12.34], [0.85, 1.67, 13.46], [-0.88, 3.3, 14.09], [2.68, 0.78, 14.88], [0.9, 2.43, 15.76], [0.88, 0.02, 16.53], [2.68, 1.6, 17.31], [0.89, 3.2, 18.14], [0.9, 0.8, 18.92], [-0.9, 2.4, 19.73], [0.89, 4.0, 20.54], [0.9, 1.58, 21.29], [-0.9, 3.21, 22.13], [2.68, 3.2, 2.56], [4.47, 1.55, 3.4], [4.47, 3.96, 4.15], [2.69, 2.36, 4.96], [4.47, 0.74, 5.77], [4.48, 3.14, 6.55], [6.25, 1.52, 7.35], [4.45, -0.09, 8.17], [4.49, 2.33, 8.94], [6.22, 0.66, 9.74], [2.7, 3.11, 10.67], [4.5, 1.55, 11.21], [6.27, -0.01, 12.33], [4.49, 1.62, 13.47], [2.68, 3.2, 14.03], [6.26, 0.78, 14.88], [4.46, 2.41, 15.75], [4.47, -0.0, 16.47], [6.25, 1.6, 17.31], [4.47, 3.2, 18.14], [4.47, 0.8, 18.9], [2.68, 2.4, 19.72], [4.47, 4.0, 20.54], [4.47, 1.58, 21.28], [2.68, 3.21, 22.13], [0.89, 7.19, 2.56], [2.68, 5.55, 3.4], [2.68, 7.96, 4.14], [0.9, 6.35, 4.96], [2.68, 4.74, 5.77], [2.68, 7.14, 6.54], [4.48, 5.52, 7.34], [2.69, 3.9, 8.17], [2.71, 6.3, 8.89], [4.48, 4.66, 9.75], [0.97, 7.03, 10.54], [2.73, 5.51, 11.19], [4.45, 4.01, 12.36], [2.68, 5.63, 13.47], [0.97, 7.28, 14.07], [4.42, 4.79, 14.95], [2.68, 6.44, 15.77], [2.68, 4.0, 16.54], [4.46, 5.61, 17.34], [2.68, 7.21, 18.15], [2.68, 4.8, 18.92], [0.89, 6.4, 19.73], [2.68, 8.0, 20.54], [2.68, 5.57, 21.29], [0.89, 7.21, 22.13], [6.26, 3.2, 2.56], [8.04, 1.55, 3.39], [8.05, 3.96, 4.14], [6.26, 2.36, 4.95], [8.04, 0.75, 5.76], [8.04, 3.14, 6.54], [9.83, 1.54, 7.33], [8.05, -0.07, 8.15], [8.03, 2.34, 8.9], [9.87, 0.71, 9.68], [6.31, 3.16, 10.68], [8.06, 1.26, 11.1], [9.88, -0.03, 12.32], [8.05, 1.64, 13.44], [6.23, 3.28, 14.1], [9.82, 0.86, 14.94], [8.03, 2.45, 15.74], [8.04, 0.02, 16.52], [9.82, 1.62, 17.33], [8.04, 3.21, 18.13], [8.04, 0.81, 18.91], [6.25, 2.4, 19.72], [8.04, 4.0, 20.53], [8.04, 1.58, 21.29], [6.26, 3.21, 22.13], [4.47, 7.2, 2.55], [6.26, 5.55, 3.4], [6.26, 7.96, 4.14], [4.47, 6.36, 4.95], [6.26, 4.74, 5.76], [6.26, 7.14, 6.53], [8.04, 5.53, 7.34], [6.27, 3.93, 8.17], [6.23, 6.36, 8.91], [8.03, 4.81, 9.73], [4.43, 7.18, 10.6], [6.13, 5.62, 11.2], [8.03, 4.8, 12.44], [6.09, 5.72, 13.5], [4.39, 7.28, 14.09], [8.04, 4.86, 14.94], [6.23, 6.44, 15.77], [6.25, 4.02, 16.52], [8.04, 5.61, 17.33], [6.26, 7.21, 18.14], [6.25, 4.8, 18.92], [4.47, 6.41, 19.73], [6.26, 8.0, 20.54], [6.26, 5.57, 21.29], [4.47, 7.21, 22.13], [8.05, 7.2, 2.55], [9.84, 5.55, 3.4], [9.83, 7.96, 4.15], [8.05, 6.35, 4.95], [9.84, 4.74, 5.77], [9.83, 7.14, 6.54], [11.63, 5.52, 7.36], [9.82, 3.92, 8.18], [9.84, 6.33, 8.9], [11.63, 4.64, 9.77], [8.02, 7.12, 10.74], [9.92, 5.6, 11.18], [11.64, 4.04, 12.34], [9.99, 5.71, 13.5], [8.03, 7.17, 13.92], [11.66, 4.79, 14.95], [9.85, 6.44, 15.77], [9.83, 4.02, 16.52], [11.62, 5.61, 17.34], [9.83, 7.21, 18.14], [9.83, 4.8, 18.92], [8.04, 6.4, 19.73], [9.83, 7.99, 20.54], [9.83, 5.57, 21.29], [8.04, 7.21, 22.13], [-2.71, 2.94, 11.95]]}, "run_times": ["search for forms and paths on the learned potential PET-MAD, 13 runs (108 to 181 atoms): 1 to 617 s each on 8 vCPUs (AMD EPYC, AMD EPYC 9755, Intel Xeon).", "search for forms and paths on the learned potential PET-MAD, 2 runs (180 to 181 atoms): 22 to 1,845 s each on 16 vCPUs (AMD EPYC, AMD EPYC 9755).", "r²SCAN relaxations of forms, paths and saddles in the DFT code, 15 runs (180 to 181 atoms): 194 to 1,088 s each on 16 vCPUs (AMD EPYC, AMD EPYC 9755, Intel Xeon, Intel Xeon 6975P-C).", "force constants on the learned potential PET-MAD, from which DFT's optimiser starts (180 atoms): 77 s on 8 vCPUs (AMD EPYC 9755).", "r²SCAN relaxations of forms, paths and saddles in the DFT code (180 atoms): 15 s on one H100.", "r²SCAN single point, with a search for lower electronic states, in the DFT code, 15 runs (108 to 181 atoms): 37 to 84 s each on one H100.", "r²SCAN single point, with a search for lower electronic states, in the DFT code (180 atoms): 701 s on 32 vCPUs (AMD EPYC).", "PBEsol stresses of the perfect crystal, for its lattice, in the DFT code (1 atoms): 4 s on 16 vCPUs (AMD EPYC).", "PBEsol single point, with a search for lower electronic states, in the DFT code, 10 runs (108 to 181 atoms): 23 to 38 s each on one H100.", "RPBE stresses of the perfect crystal, for its lattice, in the DFT code (1 atoms): 5 s on 16 vCPUs (AMD EPYC).", "RPBE single point, with a search for lower electronic states, in the DFT code, 10 runs (108 to 181 atoms): 26 to 41 s each on one H100.", "r²SCAN relaxations of forms, paths and saddles in the DFT code, 4 runs (108 to 109 atoms): 211 to 590 s each on 8 vCPUs (AMD EPYC, Intel Xeon).", "r²SCAN single point, with a search for lower electronic states, in the DFT code (108 atoms): 441 s on 16 vCPUs (AMD EPYC).", "PBEsol single point, with a search for lower electronic states, in the DFT code (108 atoms): 281 s on 16 vCPUs (AMD EPYC).", "RPBE single point, with a search for lower electronic states, in the DFT code (108 atoms): 298 s on 16 vCPUs (AMD EPYC)."]}